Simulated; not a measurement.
{"what": "One Ar atom of 15 eV hits bare amorphous InGaZnO₄, along the normal, as an ion from a plasma would", "aimed_at": "point 1 of an evenly scattered sequence", "series": "Other records change one of the energy, the projectile, the angle, the aim and the surface.", "method": "Born–Oppenheimer dynamics on r²SCAN forces from plane-wave PAW DFT in VASP, at a cutoff of 400 eV, with the PAW files O_GW_new, Zn_GW, In_d_GW, Ga_d_GW, H_GW and Ar_GW, the Γ point, Gaussian smearing of 0.08 eV and no dipole correction. Our script moved the atoms by velocity Verlet, with a varying time step. The slab was relaxed in r²SCAN, to forces of 0.04 eV/Å, and starts at rest, with no thermal or zero-point motion. The Ar arrives as a neutral atom with 15 eV far from the surface, and stands for an ion that has been neutralised on its way in. The atoms at the slab's back are on weak springs, with friction and a mass of at least 16 daltons, so that they take up the shock as a deep solid would. Atoms over 6.1 Å to the side of the first contact have a weaker friction, which takes up what would have spread sideways, unless the projectile has touched them or they're off their sites. Spin-polarised states are tried as atoms come loose. They're also tried every 70 steps while a bond is broken. From 392 fs on, up to 32 more trials come every four steps while a recoil of B, C, N, O, S, Se, Mo or W that has been torn from its bonds has no moment, or has come back with a high spin (when a lower one is tried), and up to 20 of them every ten steps while a bond is broken and there's no spin. A torn recoil counts as loose. If a trial's state is lower, and the atom or group that gains the moment is loose, that gets the difference back as motion, having been pulled back by too high a state. Otherwise the difference is lost. Whatever comes clear of the slab is taken out of the cell, and its energy is corrected for the rest of its way by calculating it and the slab apart. The run ends 60 fs after the last atom had 1 eV or was on its way out, or at a limit of time or steps. It goes on for up to 510 fs after the hardest collision while a halogen, or a projectile heavier than He, is driven in and most of the energy is potential, since it may then rebound. This one first stopped at 197 fs, and was continued in case a displaced atom had been slow only at its turning point. If a bond has changed, an atom other than H is over 2 Å from its place, or the slab has gained or lost an atom, it's then relaxed with its back held, which is a sudden quench.", "surface": "The slab was cut from a glass that the learned potential PET-MAD-S 1.6 quenched from the melt, and that r²SCAN+rVV10 relaxed to zero stress. Its lower part is held, and carries three split water molecules. That potential placed the water, and annealed the slab, and r²SCAN+rVV10 then chose among several forms. This is one patch of 1.2 nm² of one glass, whose sites differ from each other and from other patches'. For this impact it was repeated sideways, to 2 times the area. The cell is Ga₂₄In₂₄Zn₂₄O₁₀₂H₁₂, over 233 Å², and 11.4 Å thick. Here only 40 atoms count as its back, and the rest are free.", "known_errors": "This is one trajectory, and no yield or mean. The first collision changes smoothly with the aim and the energy, but what leaves and what damage stays can change wholly with a shift of a few tenths of an Å, as a real surface's vibrations would bring. The surface is undamaged, where one under a plasma is soon disordered. The electrons stay in their ground state, so an ion's neutralisation energy and any heating of the electrons are left out. Along the part of its path that lies no more than 1 Å outside the slab, Lindhard and Scharff's formula puts the projectile's loss to them at 1.0 eV (7% of its energy), which is only a rough guide for so slow an atom. The usual cells' sizes and frictions were tested with the learned potential NEP89 and a ZBL repulsion, on 780 impacts of Ar at 25 to 75 eV on 13 surfaces, against cells of about 800 to 1,500 atoms, which for the amorphous ones were wider but no deeper. The projectile's fate was the same in 97%, and the energy that it kept differed by a mean 0.4% of the impact's. Where either cell lost an atom off its top, both lost as many in about 70%. The counts of broken bonds differed by 28% of their mean. This sort of impact hasn't been checked against measurements.", "doubts": ["Some of these results are doubtful; see the notes after them."], "depths": "Depths count down from the host's top, which is the highest atom of its own elements in the slab at rest, outside any loose molecule, and are negative above that. Bonds are judged by distance.", "first_atoms_near_the_line_of_flight_in_r²SCAN": [{"atom": "O", "depth_Å": 2.03, "off_the_line_by_Å": 0.86, "bonded_to": "1 Ga, 1 In and 1 Zn", "its_shortest_bond_Å": 1.86, "Bader_charge_e": -1.24}, {"atom": "Zn", "depth_Å": 2.03, "off_the_line_by_Å": 1.02, "bonded_to": "3 O", "its_shortest_bond_Å": 1.87, "Bader_charge_e": 1.23}, {"atom": "In", "depth_Å": 3.81, "off_the_line_by_Å": 1.78, "bonded_to": "5 O", "its_shortest_bond_Å": 2.11, "Bader_charge_e": 1.9}, {"atom": "O", "depth_Å": 4.96, "off_the_line_by_Å": 1.19, "bonded_to": "2 Ga and 1 In", "its_shortest_bond_Å": 1.88, "Bader_charge_e": -1.3}], "outcome_in_r²SCAN": "The Ar is reflected, and keeps 3.19 eV (21.3% of its energy). Nothing else leaves within 545 fs. No bond is left broken or new.", "the_trajectory_in_r²SCAN": {"fs": 545, "steps": 193, "the_projectile's_greatest_depth_Å": 0.89, "its_closest_approaches_Å": {"Ga": 2.84, "O": 1.88, "Zn": 1.66}, "what_came_clear": [{"what": "Ar", "through": "the top", "clear_after_fs": 137, "kinetic_energy_far_away_eV": 3.19, "degrees_from_the_normal": 13, "turned_by_degrees": 167, "cost_of_the_rest_of_its_way_when_taken_out_eV": 0.01}], "greatest_kinetic_energy_of_one_of_the_slab's_atoms_eV": {"O": {"in_the_trajectory": 2.23, "from_a_head-on_collision_of_two_free_atoms": 12.25}, "In": {"in_the_trajectory": 1.12, "from_a_head-on_collision_of_two_free_atoms": 11.49}, "Ga": {"in_the_trajectory": 1.16, "from_a_head-on_collision_of_two_free_atoms": 13.89}, "Zn": {"in_the_trajectory": 4.78, "from_a_head-on_collision_of_two_free_atoms": 14.13}}, "where_the_energy_is_at_the_end_eV": {"the_motion_of_all_that_left": 3.19, "the_motion_of_all_that_stayed": 3.43, "potential_energy": 3.45, "taken_up_by_friction": 4.59, "lost_by_the_total's_error": 0.35}, "some_steps": {"columns": ["fs", "the projectile's depth, Å", "its kinetic energy, eV", "its nearest atom, Å", "the slab's kinetic energy, eV", "the potential energy, eV"], "rows": [[1.3, -1.74, 15.04, "O 3.87", 0.0, -0.04], [8.9, -1.09, 15.05, "O 3.24", 0.0, -0.06], [16.6, -0.44, 14.8, "O 2.63", 0.0, 0.18], [24.4, 0.21, 12.36, "O 2.08", 0.18, 2.4], [34.2, 0.79, 2.44, "Zn 1.66", 3.33, 9.22], [38.6, 0.88, 0.54, "Zn 1.72", 5.17, 9.22], [64.7, 0.44, 2.45, "O 2.23", 7.16, 5.33], [82.7, -0.21, 3.2, "O 2.93", 4.93, 6.79], [100.7, -0.9, 3.22, "O 3.13", 5.09, 6.57], [118.7, -1.59, 3.22, "O 3.38", 4.94, 6.65], [136.7, -2.28, 3.2, "O 3.73", 4.39, 7.08], [178.7, null, null, null, 4.86, 6.11], [514.7, null, null, null, 3.68, 3.52]]}}, "the_hardest_collision": {"about": "The step with the greatest force on the projectile, before anything had left. Its potential energy counts from the slab at rest and the projectile far away, and is a single point in each method on r²SCAN's structures.", "fs": 34.2, "depth_Å": 0.79, "nearest_atom": "Zn", "distance_Å": 1.66, "r²SCAN_force_eV_per_Å": 27.1, "the_projectile's_kinetic_energy_eV": 2.44, "potential_energy_eV": {"r²SCAN": 9.22, "r²SCAN+rVV10": 9.04, "PBEsol": 8.7, "RPBE": 10.01, "HSE06": 9.32}, "the_methods'_spread": "1.31 eV, which is 9% of the impact's energy"}, "starting_structure": {"about": "36 atoms at and beneath the first contact, relaxed in r²SCAN. All places are in Cartesian Å, with x and y from the aim, and z from the host's top. The line of flight crosses x = y = 0 at z = 1.94.", "cell": [[-10.511, 10.751, 0.0], [-11.147, -10.751, 0.0], [0.0, 0.0, 25.4]], "r²SCAN_gap_on_these_k-points_eV": 2.0, "atoms": ["O 2.21 2.76 0.00", "O -2.07 -4.00 -0.42", "O 0.96 -5.01 -0.95", "In 3.62 1.94 -1.18", "Ga 1.60 3.92 -1.21", "Ga -0.90 -5.07 -1.34", "O -0.29 3.81 -1.58", "Zn 2.17 -3.83 -1.62", "O 3.87 -3.15 -1.79", "Ga -2.45 -2.99 -1.89", "O 0.25 0.82 -2.03", "Zn -0.13 -1.01 -2.03", "O -2.01 -1.23 -2.21", "O 3.04 0.37 -2.40", "Ga -0.86 2.26 -2.41", "Zn 3.28 -1.47 -2.44", "O -2.61 1.77 -2.57", "Ga -4.47 2.13 -2.59", "O 1.21 -2.29 -2.61", "O 2.87 3.57 -2.60", "O -1.14 -4.04 -2.88", "O -3.70 -3.47 -3.20", "O -4.80 0.55 -3.59", "In -2.76 0.05 -3.80", "In 1.53 0.92 -3.81", "O -0.12 2.28 -4.15", "O 4.22 -1.61 -4.20", "Ga 0.74 -2.62 -4.41", "O 0.86 -0.82 -4.96", "Ga -0.46 3.87 -5.02", "O 3.18 1.38 -5.02", "O -0.65 -3.59 -5.27", "O -2.62 -1.07 -5.46", "O -2.69 1.69 -5.54", "O 0.76 1.30 -6.80", "Ga 1.06 -0.52 -6.82"]}, "notes_on_the_results": {"doubts": ["The total energy fell by up to 0.41 eV (3% of the impact's energy)."]}, "run_times": ["r²SCAN relaxation in VASP, 2 runs (186 atoms): 4,363 to 9,011 s each on 32 vCPUs (AMD EPYC).", "single points of a free atom or molecule in VASP, in several spin states (r²SCAN) (1 atoms): 32 s on 16 vCPUs (AMD EPYC).", "a leg of a r²SCAN trajectory in VASP, 11 runs (187 atoms): 5,107 to 7,996 s each on 32 vCPUs (AMD EPYC).", "r²SCAN relaxation in VASP, after an impact, 2 runs (186 atoms): 10,363 to 14,608 s each on 32 vCPUs (AMD EPYC).", "single points in VASP (r²SCAN, r²SCAN+rVV10, PBEsol, RPBE), 2 runs (186 to 187 atoms): 1,738 to 1,815 s each on 32 vCPUs (AMD EPYC, Intel Xeon).", "single points of a free atom or molecule in VASP, in several spin states (r²SCAN, r²SCAN+rVV10, PBEsol, RPBE) (1 atoms): 54 s on 16 vCPUs (AMD EPYC).", "r²SCAN single point in VASP, with Bader's charges by critic2 (186 atoms): 1,355 s on 32 vCPUs (AMD EPYC).", "single points in VASP (r²SCAN, HSE06), 2 runs (186 to 187 atoms): 9,786 to 9,814 s each on 32 vCPUs (AMD EPYC).", "single points of a free atom or molecule in VASP, in several spin states (r²SCAN, HSE06) (1 atoms): 52 s on 16 vCPUs (AMD EPYC)."]}